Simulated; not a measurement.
{"reaction": "Hf(CH3)2Cp2 + SiF(OH)(OSiH3)2 → Hf(OSiF(OSiH3)2)(CH3)Cp2 + CH4", "site": "SiF(OH)(OSiH3)2 stands for a silanol beside a fluoride. The surface is silica.", "what": "Exchange. It breaks Hf–C and H–O, and makes Hf–O and H–C.", "abbreviations": {"Cp": "cyclopentadienyl, C5H5"}, "about": "In area-selective deposition, unwanted growth often starts at a few sites or flaws of the surface that should stay bare. This is one first reaction at such a site, of a precursor, a fragment of one, an inhibitor, a co-reactant or a by-product. The second reactant is a small molecule that stands for one site of a surface, and its other groups only cap the bonds that would go on into the solid. It's free in the gas, so it lacks the solid's stiffness, crowding and neighbouring sites, and a cap that bends round and binds can set a value or a trend. Each molecule is taken as a monomer, though some dimerise, as many of Al's do. The entropies and rates are those of two free molecules, so they don't give a chance of sticking to a surface. The reaction was listed by rule, so the same pair may react faster in another way, and its molecules may never have been made. A complex may be held by a cap, and needn't be the lowest. Formulas show which atoms were joined at the start, and no multiple bonds.", "method": {"program": "PySCF 2.15.1, in Gaussian basis sets with density fitting. Elements beyond Kr have scalar-relativistic core potentials, and lighter ones no relativity.", "search": "The learned potential OrbMol-v2 searched each molecule's shapes, conformers and spins. It sought the path from random guesses with the bonds half made, and by drawing the free molecules together, and followed each saddle down on both sides. Isomers of one complex are taken to interconvert freely.", "structures": "The lowest few forms of each molecule and the lowest path's saddles were relaxed in ωB97X-D3(BJ), in def2-TZVP with def2-SVP on C and H. So were that path's intermediates, and the reactants' complex and the deepest one where the potential binds them by over 34 kJ/mol, in one whole spin. That functional also gave the harmonic vibrations (by finite differences), the dipoles, the Mayer bond orders and the Hirshfeld charges, whose free atoms are spherical, spin-restricted Hartree–Fock ones.", "energies": "Single points on those structures in def2-TZVPD, with no counterpoise correction. ωB97M-V is the main method, and each molecule has the spin that is lowest in it. Open shells are unrestricted, and so is a singlet saddle, pair's complex or molecule with a partly filled d shell, where ωB97X-D3(BJ) finds that lower. Those states were tested for stability only in that functional, from which the others start. The d⁰ molecules of Cr, Ru and Os were tested too, unless a doubt says otherwise, but are taken as open shells only where all four functionals prefer that by 8 kJ/mol or more, since exact exchange favours it. Other singlet molecules are restricted and untested. r²SCAN has no exact exchange, and usually puts barriers too low. Spin–orbit coupling is left out, but for the levels of free O, OH and halogen atoms, which are from separate first-order PBE0 runs in our DFT code.", "thermal_terms": "Ideal gases at 1 bar, of rigid rotors with unscaled harmonic vibrations, each in one conformer. The entropy of modes under about 100 cm⁻¹ is damped by Grimme's formula. All the methods share these terms.", "rates": "Transition-state theory from the free reactants over each saddle, with Eckart's tunnelling. That is in series with their meeting, as hard spheres 5 Å across, and with the products' parting, by detailed balance with such a meeting (or for a single product, with its falling apart at kT/h). They're forward rates, in the limit of high pressure, with any complex in a steady state. An error of 10 kJ/mol changes one eightfold at 300 °C. The shared entropies' error can be tenfold too, and isn't in the spread."}, "known_errors": ["Against measurements on small molecules, ωB97M-V missed three of our five marks. Its reaction enthalpies are off by 7 kJ/mol on average (8%) in 27 cases with no transition metal, which passed, and by 20 (24%) in 14 with one, which missed. Its 16 rates of abstraction are off threefold on average, which passed. Its 12 other rates are off twentyfold, and their changes between like cases by 106%, which missed. The worst are its only two of transition metals: Ti(NMe2)4 with NH3 is ten million times too slow, for no known reason, and Fe(CO)4 with H2, which changes spin, 20,000 times too fast. Its 20 activation energies are off by 7 kJ/mol (42%), which missed. In that order CCSD(T), which lacks that Ti case, is off by 6%, 16%, elevenfold, eightfold and 21%. Four more cases have no calculated rate. Nearly all the rates are of silanes and germanes, and none is of Mo, W, Ru, Rh or Ir, nor of an exchange between centres, a silylation, an addition to an oxo or a transfer of O.", "In 47 random cases with a rate, most of them small, a separate search from other random starts gave one over ten times higher in 1 (2%), by 300,000 times, and over ten times lower in 2.", "DFT refines only the potential's lowest saddle for a stage, unless that fails. ", "No site's model was checked against a measurement on a surface. So a small difference between two sites may be chance."], "molecules": {"Hf(CH3)2Cp2": {"spin": "singlet", "reacting_bonds": ["Hf–C 2.25 Å, order 1.07"], "charges_e": ["Hf +0.53"], "dipole_D": 1.9, "symmetry_number": 2}, "SiF(OH)(OSiH3)2": {"spin": "singlet", "reacting_bonds": ["H–O 0.96 Å, order 0.93"], "dipole_D": 1.27, "symmetry_number": 1}, "Hf(OSiF(OSiH3)2)(CH3)Cp2": {"spin": "singlet", "reacting_bonds": ["Hf–O 2.00 Å, order 0.84"], "charges_e": ["Hf +0.59"], "dipole_D": 3.62, "symmetry_number": 1}, "CH4": {"spin": "singlet", "reacting_bonds": ["H–C 1.10 Å, order 1.00"], "dipole_D": 0.0, "symmetry_number": 12}}, "reaction_enthalpy_at_298_K_kJ_mol": {"ωB97M-V": -208.3, "PW6B95-D3(BJ)": -214.2, "PBE0-D3(BJ)": -205.1, "r²SCAN-D4": -209.5, "range": "9.1 kJ/mol, 4% of their mean size", "signs": "agree"}, "of_which_zero_point_kJ_mol": 4.0, "reaction_entropy_at_298_K_J_mol_K": -75.2, "ωB97M-V_reaction_free_energy_at_1_bar_kJ_mol": {"100 °C": -179.7, "200 °C": -171.3, "300 °C": -162.5, "400 °C": -153.6}, "paths": [{"whole_spin": "singlet", "tries": 224, "path": "The lowest found. A lower one may exist.", "stages": [{"saddle_between": "the reactants' complex and the products' complex, by descents on the potential, whose saddle is like this one", "imaginary_mode_cm-1": "333i", "enthalpy_over_the_free_reactants_at_298_K_kJ_mol": {"ωB97M-V": 1.3, "PW6B95-D3(BJ)": -7.8, "PBE0-D3(BJ)": -2.1, "r²SCAN-D4": -2.3, "range": "9.1 kJ/mol, of values near zero", "signs": "too near zero to tell"}, "of_which_zero_point_kJ_mol": 6.2, "entropy_at_298_K_J_mol_K": -242.7, "parting": ["Hf–C 2.49 Å, order 0.76", "H–O 1.04 Å, order 0.62"], "forming": ["Hf–O 2.34 Å, order 0.33", "H–C 1.60 Å, order 0.24"], "other_bonds_between_the_two": ["Hf–H 2.27 Å, order 0.14"], "charge_on_the_first_reactants_atoms_e": 0.05, "structure_Å": "Hf 0.00 0.00 0.00; C -1.70 -0.89 1.29; H -2.30 -1.61 0.72; H -1.35 -1.41 2.19; H -2.39 -0.10 1.64; C 0.18 1.52 -1.97; H 0.06 2.60 -1.77; H 1.26 1.34 -2.09; H -0.25 1.33 -2.97; C 0.21 2.22 1.17; H -0.46 3.02 0.87; C -0.04 1.27 2.18; H -0.94 1.21 2.80; C 1.06 0.37 2.23; H 1.15 -0.48 2.90; C 2.02 0.82 1.28; H 2.98 0.36 1.08; C 1.49 1.95 0.62; H 1.98 2.51 -0.17; C 1.80 -1.27 -1.15; H 2.73 -0.75 -1.37; C 0.68 -1.38 -2.01; H 0.59 -0.94 -3.00; C -0.32 -2.13 -1.34; H -1.31 -2.35 -1.72; C 0.20 -2.52 -0.08; H -0.32 -3.11 0.67; C 1.51 -1.99 0.04; H 2.17 -2.13 0.89; O -2.04 0.68 -0.92; H -1.29 1.07 -1.53; Si -3.57 0.32 -1.28; F -3.93 1.07 -2.64; O -3.80 -1.25 -1.53; Si -4.51 -2.55 -0.80; H -3.48 -3.60 -0.63; H -5.59 -3.05 -1.68; H -5.06 -2.16 0.52; O -4.56 0.85 -0.12; Si -4.54 1.74 1.26; H -3.23 2.41 1.43; H -4.80 0.85 2.42; H -5.61 2.76 1.17"}], "lowest_complexes_found": [{"what": "the reactants' complex", "enthalpy_over_the_free_reactants_at_298_K_kJ_mol": {"ωB97M-V": -27.9, "PW6B95-D3(BJ)": -29.3, "PBE0-D3(BJ)": -29.1, "r²SCAN-D4": -27.1, "range": "2.2 kJ/mol, 8% of their mean size", "signs": "agree"}, "entropy_at_298_K_J_mol_K": -189.7, "parting": ["Hf–C 2.28 Å, order 0.99", "H–O 0.97 Å, order 0.86"], "forming": ["Hf–O 3.93 Å, order 0.03", "H–C 2.11 Å, order 0.11"], "charge_on_the_first_reactants_atoms_e": 0.04}]}], "rates": {"°C": [100, 200, 300, 400], "log10_rate_constant_cm3_per_molecule_and_s": {"ωB97M-V": [-19.3, -19.1, -19.0, -18.9], "PW6B95-D3(BJ)": [-18.0, -18.1, -18.1, -18.2], "PBE0-D3(BJ)": [-18.8, -18.7, -18.7, -18.6], "r²SCAN-D4": [-18.8, -18.7, -18.6, -18.6], "range": [1.3, 1.0, 0.9, 0.7]}, "ωB97M-V_log10_chance_per_collision": [-9.6, -9.5, -9.4, -9.3], "ωB97M-V_limited_at_300_°C_by": "a saddle", "ωB97M-V_tunnelling_factor_at_the_highest_saddle": [1.1, 1.0, 1.0, 1.0]}, "doubts": ["Some of these results are doubtful; see the notes after them."], "notes_on_the_results": {"doubts": ["Its highest saddle lies below the free reactants in electronic energy, where transition-state theory overstates the rate. No barrier was sought on the way into the complex before it."]}, "run_times": ["search over shapes, conformers and spins, with the learned potential OrbMol-v2, 2 runs (29 to 38 atoms): 193 to 441 s each on 16 vCPUs (AMD EPYC).", "ωB97X-D3(BJ) relaxations and vibrations, and single points in four functionals, in PySCF, 2 runs (14 to 29 atoms): 922 to 4,411 s each on 8 vCPUs (AMD EPYC).", "search over shapes, conformers and spins, with the learned potential OrbMol-v2, 2 runs (5 to 14 atoms): 9 to 97 s each on 4 vCPUs (AMD EPYC, Intel Xeon).", "ωB97X-D3(BJ) relaxations and vibrations, and single points in four functionals, in PySCF (38 atoms): 12,803 s on 32 vCPUs (AMD EPYC).", "ωB97X-D3(BJ) relaxations and vibrations, and single points in four functionals, in PySCF (5 atoms): 15 s on 4 vCPUs (AMD EPYC).", "search for a reaction's path, with the learned potential OrbMol-v2 (43 atoms): 3,125 s on 16 vCPUs (AMD EPYC).", "ωB97X-D3(BJ) saddle search and vibrations, and single points in four functionals, in PySCF (43 atoms): 10,763 s on 32 vCPUs (AMD EPYC).", "ωB97X-D3(BJ) relaxation of a complex, its vibrations, and single points in four functionals, in PySCF (43 atoms): 15,400 s on 32 vCPUs (Intel Xeon).", "search for a reaction's path, with the learned potential OrbMol-v2 (43 atoms): 2,346 s on 32 vCPUs (AMD EPYC)."]}